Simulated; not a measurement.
{"series": "Adsorption of compounds of C on α-cristobalite SiO₂(101) with 4.9 Si–CH₃ per nm²", "what_changes": "the ligands", "about": "These values are gathered from the members' own records, and the series may have further members that aren't given here. A pair of members is compared in the methods that have both. The methods disagree on it if two put it in opposite orders, each by more than any stated margin, and it's otherwise too close to tell if one is within that margin. Signs are counted likewise. A percentage is null where the mean size is within the margin. Agreement between methods doesn't show that they're right.", "quantities": [{"quantity": "adsorption energy, in eV", "methods_and_checks": ["Plane-wave PAW DFT, with one adsorbate in a periodic slab's cell. A learned potential proposed the poses, r²SCAN+rVV10 relaxed the best, and the other functionals took its lowest structure, which they relaxed again on metals and left as it was elsewhere, so another form may be lower in them. Each value is for the lowest structure found in which the adsorbate stays whole, counted from the clean slab and the free adsorbate, and is negative for binding. A member that reacted in every start, or in effect in its lowest structure, is missing. Reactions weren't searched for and no barrier was calculated, so a member with no remark on a lower product may be only metastable too. Members can also differ in their cell, as each one's coverage shows, and unlike surfaces in their slab's thickness and in how fully they're ended."], "members": [{"member": "CH4", "note": "0.6 per nm²; no bond to the surface; its class is unchecked against measurements", "r²SCAN+rVV10": -0.13, "rev-vdW-DF2": -0.12, "RPBE-D3": -0.17, "HSE06-D3": -0.15, "ωB97M-V": -0.15}, {"member": "CHF3", "note": "0.6 per nm²; no bond to the surface; its class is unchecked against measurements", "r²SCAN+rVV10": -0.28, "rev-vdW-DF2": -0.23, "RPBE-D3": -0.24, "HSE06-D3": -0.24, "ωB97M-V": -0.28}, {"member": "CF4", "note": "0.6 per nm²; no bond to the surface; its class is unchecked against measurements", "r²SCAN+rVV10": -0.2, "rev-vdW-DF2": -0.13, "RPBE-D3": -0.12, "HSE06-D3": -0.11, "ωB97M-V": -0.19}], "agreement": {"margin": 0.05, "all methods": {"on_each_member's_sign": {"agree": 3, "disagree": 0}, "on_each_pair's_order": {"agree": 2, "disagree": 0, "too_close_to_tell": 1}}, "rev-vdW-DF2 against r²SCAN+rVV10": {"on_each_member's_sign": {"agree": 3, "disagree": 0}, "on_each_pair's_order": {"agree": 2, "disagree": 0, "too_close_to_tell": 1}, "mean_difference": 0.0433, "mean_absolute_difference_as_percent_of_the_mean_size": 21.3, "mean_absolute_difference_in_changes_between_members_as_percent_of_their_mean_size": 40.0}, "RPBE-D3 against r²SCAN+rVV10": {"on_each_member's_sign": {"agree": 3, "disagree": 0}, "on_each_pair's_order": {"agree": 2, "disagree": 0, "too_close_to_tell": 1}, "mean_difference": 0.0267, "mean_absolute_difference_as_percent_of_the_mean_size": 26.2, "mean_absolute_difference_in_changes_between_members_as_percent_of_their_mean_size": 80.0}, "HSE06-D3 against r²SCAN+rVV10": {"on_each_member's_sign": {"agree": 3, "disagree": 0}, "on_each_pair's_order": {"agree": 2, "disagree": 0, "too_close_to_tell": 1}, "mean_difference": 0.0367, "mean_absolute_difference_as_percent_of_the_mean_size": 24.6, "mean_absolute_difference_in_changes_between_members_as_percent_of_their_mean_size": 73.3}, "ωB97M-V against r²SCAN+rVV10": {"on_each_member's_sign": {"agree": 3, "disagree": 0}, "on_each_pair's_order": {"agree": 2, "disagree": 0, "too_close_to_tell": 1}, "mean_difference": -0.00333, "mean_absolute_difference_as_percent_of_the_mean_size": 4.9, "mean_absolute_difference_in_changes_between_members_as_percent_of_their_mean_size": 20.0}}}]}